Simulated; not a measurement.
{"formula": "Fr2LiLaI6", "space_group": "Fm-3m", "property": "effective masses", "method": {"name": "r²SCAN+rVV10 without spin–orbit coupling or phonons, as the bare bands' conductivity masses, averaged over each edge's carriers at 300 K", "program": "The DFT code and BoltzTraP2 26.3.1", "known_error": "We have no test on bands as narrow as its electrons', whose masses depend strongly on the functional, and whose real carriers often hop as small polarons, while in our tests the holes' masses of nine semiconductors were 13% off HSE06's."}, "notes": ["The distance to the next band is the least at one k-point, among the states within 0.1 eV of the edge.", "A density-of-states mass gives the effective density of states at 300 K, and can lie under the conductivity mass where a band isn't parabolic.", "Spin–orbit coupling on its heavy atoms can change the masses markedly.", "Spin–orbit coupling splits a degenerate valence top, and in our tests on nine cubic crystals made the holes' density-of-states mass 1.8 times lighter.", "Values are capped at 50 mₑ. A heavier mass is only rough, and the interpolation's noise can make it far too light.", "The remaining notes are on the crystal's structure and ground state.", "Nearly all the compounds of Fr from which the hull is built are copies of like elements' compounds, so a missing competing phase is likelier than usual.", "The gap of a halide in r²SCAN+rVV10 is typically 25 to 35% too narrow, by our tests.", "With spin–orbit coupling a gap in r²SCAN+rVV10 is usually too narrow, so it needn't be nearer the real one than the gap without."], "structure": {"cell": {"a": 12.121}, "sites": [["Fr", "8c", 0.25, 0.25, 0.25], ["Li", "4a", 0, 0, 0], ["La", "4b", 0.5, 0.5, 0.5], ["I", "24e", 0.2421, 0, 0]], "relaxed_in": "r²SCAN+rVV10", "starting_structure": "a guess, made by putting other elements into another crystal's structure, with its cell estimated from like compounds, by learned potentials and a fit to DFT's volumes"}, "values": {"electron_mass_mₑ": "over 50", "electron_density_of_states_mass_mₑ": 26, "effective_density_of_conduction_states_at_300_K_per_cm3": 3.3e+21, "conduction_bottom_at": "Γ", "distance_to_the_next_conduction_band_eV": 0.03, "hole_mass_mₑ": 1.2, "hole_density_of_states_mass_mₑ": 5.2, "effective_density_of_valence_states_at_300_K_per_cm3": 3e+20, "valence_top_at": "Γ", "distance_to_the_next_valence_band_eV": 0.0}, "ground_state": {"method": "r²SCAN+rVV10", "program": "dft", "energy_above_hull_meV_per_atom": 3, "magnetic_order": "none"}, "notes_on_the_results": {"notes": ["Electrons, whose edge lies at Γ: 100 mₑ in all directions. Their density-of-states mass, with all bands and valleys, is 25.9 mₑ. At the edge's own wavevector, the next band lies 0.07 eV higher. Among the states within 0.1 eV of the edge, that vertical distance falls to about 0.03 eV.", "Three bands meet at the valence top, to within 5 meV."]}, "run_times": {"this_property": ["r²SCAN+rVV10 single point with band energies, 2 runs (10 atoms, 3×3×3 k-mesh): 16 s (bands at 1 k-point) and 21 s (bands at 10 k-points) on 4 vCPUs (AMD EPYC).", "r²SCAN+rVV10 single point with band energies, 5 runs (10 atoms, 3×3×3 k-mesh): from 9 s (bands at 37 k-points) to 1.7 min (bands at 320 k-points) on 16 vCPUs, summing to 3.5 min.", "BoltzTraP2, band interpolation and Boltzmann transport (10 atoms, 16 bands, 236 irreducible k-points): 12 s on 4 vCPUs (AMD EPYC).", "Together these used 59 vCPU-minutes."]}}